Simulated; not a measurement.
{"reaction": "In(CH3)3 + SiH3N(CH3)2 → In(N(CH3)2)(CH3)2 + SiH3CH3", "what": "Exchange of ligands in the gas: CH3 on In changes places with N(CH3)2 on the Si of SiH3N(CH3)2.", "about": "One reaction of two uncharged molecules in the gas. The first is a precursor for atomic layer or chemical vapour deposition, a fragment of one or the product of its earlier exchanges, and the other a co-reactant, etchant, by-product or radical that it may meet. Such reactions run where doses overlap, and are only analogues of those on a surface. The reaction was listed by rule, so the same pair may react faster in another way, and its molecules may never have been made. Each is taken as a monomer, though some, such as BH3 and many of Al's, dimerise. Formulas show which atoms are joined, and no multiple bonds.", "method": {"program": "PySCF 2.15.1, in Gaussian basis sets with density fitting. Elements beyond Kr have scalar-relativistic core potentials, and lighter ones no relativity.", "search": "The learned potential OrbMol-v2 searched each molecule's shapes, conformers and spins. It sought the path from random guesses with the bonds half made, and by drawing the free molecules together, and followed each saddle down on both sides. Isomers of one complex are taken to interconvert freely.", "structures": "The lowest few forms of each molecule and the lowest path's saddles were relaxed in ωB97X-D3(BJ), in def2-TZVP with def2-SVP on C and H. So were that path's intermediates, and the reactants' complex and the deepest one where the potential binds them by over 34 kJ/mol, in one whole spin. That functional also gave the harmonic vibrations (by finite differences), the dipoles, the Mayer bond orders and the Hirshfeld charges, whose free atoms are spherical, spin-restricted Hartree–Fock ones.", "energies": "Single points on those structures in def2-TZVPD, with no counterpoise correction. ωB97M-V is the main method, and each molecule has the spin that is lowest in it. Open shells are unrestricted, and so is a singlet saddle, pair's complex or molecule with a partly filled d shell, where ωB97X-D3(BJ) finds that lower. Those states were tested for stability only in that functional, from which the others start. The d⁰ molecules of Cr, Ru and Os were tested too, unless a doubt says otherwise, but are taken as open shells only where all four functionals prefer that by 8 kJ/mol or more, since exact exchange favours it. Other singlet molecules are restricted and untested. r²SCAN has no exact exchange, and usually puts barriers too low. Spin–orbit coupling is left out, but for the levels of free O, OH and halogen atoms, which are from separate first-order PBE0 runs in our DFT code.", "CCSD(T)": "On restricted Hartree–Fock orbitals with a frozen core, in def2-TZVPP, plus MP2's change on going to def2-QZVPP. It isn't extrapolated to a complete basis. Transition metals' outer s and p shells, and the d shells of Ga to Br and In to I, are correlated in these valence bases with no counterpoise correction, which overbinds their saddles and complexes (by up to 26 kJ/mol, or 39%, in a few tests in MP2).", "thermal_terms": "Ideal gases at 1 bar, of rigid rotors with unscaled harmonic vibrations, each in one conformer. The entropy of modes under about 100 cm⁻¹ is damped by Grimme's formula. All the methods share these terms.", "rates": "Transition-state theory from the free reactants over each saddle, with Eckart's tunnelling. That is in series with their meeting, as hard spheres 5 Å across, and with the products' parting, by detailed balance with such a meeting (or for a single product, with its falling apart at kT/h). They're forward rates, in the limit of high pressure, with any complex in a steady state. An error of 10 kJ/mol changes one eightfold at 300 °C. The shared entropies' error can be tenfold too, and isn't in the spread."}, "known_errors": ["Against measurements on small molecules, ωB97M-V missed three of our five marks. Its reaction enthalpies are off by 7 kJ/mol on average (8%) in 27 cases with no transition metal, which passed, and by 20 (24%) in 14 with one, which missed. Its 16 rates of abstraction are off threefold on average, which passed. Its 12 other rates are off twentyfold, and their changes between like cases by 106%, which missed. The worst are its only two of transition metals: Ti(NMe2)4 with NH3 is ten million times too slow, for no known reason, and Fe(CO)4 with H2, which changes spin, 20,000 times too fast. Its 20 activation energies are off by 7 kJ/mol (42%), which missed. In that order CCSD(T), which lacks that Ti case, is off by 6%, 16%, elevenfold, eightfold and 21%. Four more cases have no calculated rate. Nearly all the rates are of silanes and germanes, and none is of Mo, W, Ru, Rh or Ir, nor of an exchange between centres, a silylation, an addition to an oxo or a transfer of O.", "In 47 random cases with a rate, most of them small, a separate search from other random starts gave one over ten times higher in 1 (2%), by 300,000 times, and over ten times lower in 2.", "DFT refines only the potential's lowest saddle for a stage, unless that fails. "], "molecules": {"In(CH3)3": {"spin": "singlet", "reacting_bonds": ["In–C 2.15 Å, order 1.03"], "charges_e": ["In +0.60"], "dipole_D": 0.01, "symmetry_number": 6}, "SiH3N(CH3)2": {"spin": "singlet", "reacting_bonds": ["Si–N 1.72 Å, order 1.11"], "charges_e": ["Si +0.34"], "dipole_D": 1.06, "symmetry_number": 1}, "In(N(CH3)2)(CH3)2": {"spin": "singlet", "reacting_bonds": ["In–N 2.02 Å, order 0.99"], "charges_e": ["In +0.60"], "dipole_D": 0.82, "symmetry_number": 2}, "SiH3CH3": {"spin": "singlet", "reacting_bonds": ["Si–C 1.87 Å, order 1.10"], "charges_e": ["Si +0.31"], "dipole_D": 0.83, "symmetry_number": 3}}, "reaction_enthalpy_at_298_K_kJ_mol": {"ωB97M-V": 6.1, "PW6B95-D3(BJ)": 4.2, "PBE0-D3(BJ)": 3.0, "r²SCAN-D4": -1.4, "CCSD(T)": -1.2, "range": "7.5 kJ/mol, of values near zero", "signs": "too near zero to tell"}, "of_which_zero_point_kJ_mol": 1.7, "reaction_entropy_at_298_K_J_mol_K": -31.2, "ωB97M-V_reaction_free_energy_at_1_bar_kJ_mol": {"100 °C": 17.6, "200 °C": 20.5, "300 °C": 23.3, "400 °C": 26.2}, "paths": [{"whole_spin": "singlet", "tries": 128, "path": "The lowest found. A lower one may exist.", "stages": [{"saddle_between": "the reactants' complex and the products' complex, by descents on the potential, whose saddle is like this one", "imaginary_mode_cm-1": "313i", "enthalpy_over_the_free_reactants_at_298_K_kJ_mol": {"ωB97M-V": 57.4, "PW6B95-D3(BJ)": 59.0, "PBE0-D3(BJ)": 54.9, "r²SCAN-D4": 51.6, "range": "7.4 kJ/mol, 13% of their mean size", "signs": "agree"}, "of_which_zero_point_kJ_mol": 10.6, "entropy_at_298_K_J_mol_K": -216.7, "parting": ["In–C 2.44 Å, order 0.41", "Si–N 1.91 Å, order 0.69"], "forming": ["In–N 2.18 Å, order 0.42", "Si–C 2.17 Å, order 0.69"], "other_bonds_between_the_two": ["In–Si 3.01 Å, order 0.12"], "charge_on_the_first_reactants_atoms_e": 0.09, "structure_Å": "In 0.00 0.00 0.00; C -0.86 -1.81 0.75; H -0.89 -2.58 -0.04; H -0.27 -2.21 1.59; H -1.90 -1.65 1.10; C -0.79 1.63 -1.13; H -1.86 1.50 -1.35; H -0.24 1.74 -2.07; H -0.66 2.56 -0.55; C 1.20 0.97 1.89; H 1.81 0.47 2.66; H 0.17 0.61 2.14; H 1.17 2.04 2.13; C 2.59 -1.61 0.19; H 3.69 -1.66 0.11; H 2.32 -1.58 1.25; H 2.15 -2.52 -0.26; N 2.08 -0.40 -0.48; C 2.44 -0.43 -1.90; H 2.01 -1.32 -2.39; H 2.05 0.47 -2.40; H 3.53 -0.45 -2.04; Si 2.74 1.18 0.37; H 2.13 2.21 -0.51; H 4.09 0.83 -0.25; H 3.37 1.89 1.54"}], "lowest_complexes_found": [{"what": "the reactants' complex", "enthalpy_over_the_free_reactants_at_298_K_kJ_mol": {"ωB97M-V": -63.0, "PW6B95-D3(BJ)": -54.4, "PBE0-D3(BJ)": -55.6, "r²SCAN-D4": -59.2, "range": "8.6 kJ/mol, 15% of their mean size", "signs": "agree"}, "entropy_at_298_K_J_mol_K": -191.0, "parting": ["In–C 2.17 Å, order 1.04", "Si–N 1.76 Å, order 0.94"], "forming": ["In–N 2.42 Å, order 0.19", "Si–C 3.52 Å, order 0.03"], "charge_on_the_first_reactants_atoms_e": -0.22}]}], "rates": {"°C": [100, 200, 300, 400], "log10_rate_constant_cm3_per_molecule_and_s": {"ωB97M-V": [-25.7, -23.8, -22.5, -21.5], "PW6B95-D3(BJ)": [-25.9, -23.9, -22.6, -21.6], "PBE0-D3(BJ)": [-25.3, -23.5, -22.2, -21.3], "r²SCAN-D4": [-24.9, -23.1, -21.9, -21.1], "range": [1.0, 0.8, 0.7, 0.5]}, "ωB97M-V_log10_chance_per_collision": [-16.2, -14.3, -13.1, -12.1], "ωB97M-V_limited_at_300_°C_by": "a saddle", "ωB97M-V_tunnelling_factor_at_the_highest_saddle": [1.1, 1.0, 1.0, 1.0]}, "run_times": ["search over shapes, conformers and spins, with the learned potential OrbMol-v2, 4 runs (8 to 18 atoms): 14 to 57 s each on 4 vCPUs (AMD EPYC, Intel Xeon).", "ωB97X-D3(BJ) relaxations and vibrations, and single points in four functionals, in PySCF, 3 runs (8 to 13 atoms): 72 to 356 s each on 4 vCPUs (AMD EPYC).", "ωB97X-D3(BJ) relaxations and vibrations, and single points in four functionals, in PySCF (18 atoms): 630 s on 8 vCPUs (AMD EPYC).", "search for a reaction's path, with the learned potential OrbMol-v2, 2 runs (26 atoms): 1,128 to 1,206 s each on 16 vCPUs (AMD EPYC).", "ωB97X-D3(BJ) saddle search and vibrations, and single points in four functionals, in PySCF (26 atoms): 2,231 s on 8 vCPUs (AMD EPYC).", "ωB97X-D3(BJ) relaxation of a complex, its vibrations, and single points in four functionals, in PySCF (26 atoms): 3,537 s on 8 vCPUs (Intel Xeon).", "CCSD(T) in a triple-zeta basis, and MP2 in that and a quadruple-zeta one, in PySCF, 2 runs (13 atoms): 349 to 517 s each on 8 vCPUs (AMD EPYC).", "CCSD(T) in a triple-zeta basis, and MP2 in that and a quadruple-zeta one, in PySCF (18 atoms): 1,574 s on 16 vCPUs (AMD EPYC).", "CCSD(T) in a triple-zeta basis, and MP2 in that and a quadruple-zeta one, in PySCF (8 atoms): 39 s on 4 vCPUs (AMD EPYC)."]}